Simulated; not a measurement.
{"formula": "In2SnO5", "space_group": "Cmcm", "property": "lattice thermal conductivity", "of": {"temperature_K": 300}, "method": {"name": "the phonons' Boltzmann equation with three-phonon, four-phonon and isotope scattering, and wave-like tunnelling between branches, on forces from r²SCAN", "program": "The DFT code, phono3py 4.13 and FourPhonon 1.3, with our own scripts for the force constants", "known_error": "In our test of r²SCAN near 300 K on 44 crystals that are bonded in three dimensions, it lay typically 13% above single crystals' measured values and 50% above polycrystals', and one in ten was off by a factor of 2."}, "notes": ["The crystal is taken as perfectly ordered, and any mixing of its elements on one kind of site, as in a solid solution, would usually lower the conductivity, and greatly if their masses differ widely.", "The conductivity is a mean over directions, for the perfect lattice as it is at 0 K, whether or not that survives to this temperature.", "The force constants were fitted to the forces in 86 randomly displaced supercells, with Born charges found by perturbation theory with r²SCAN.", "The strongest bonds set the cubic forces' share, which says little of a loosely held atom.", "The carriers' medians are weighted by the heat that each mode carries, and that of the free path needn't be the product of the other two. These medians follow whichever modes still carry the heat, so more scattering can raise them.", "Branches are counted from the lowest at each wavevector.", "The phonons' mesh has 550 wavevectors, and a listed mode's share of the heat is that of all its equivalent wavevectors together. The modes nearest Γ also stand for the longer waves that the mesh misses, so their shares, and those of the lowest frequencies, depend on the mesh.", "Tunnelling between branches is in the conductivity, and is left out of the shares of the heat and of the medians.", "The grains' walls are taken to scatter every phonon. The values by axis within one grain have the bulk crystal's tunnelling.", "Wavevectors q are in the reciprocal axes of the conventional cell. After ≡ comes the shortest equivalent one.", "The values leave out spin–orbit coupling.", "The remaining notes are on the crystal's structure and ground state.", "The gap of an oxide of Zn, Cd, In or tetravalent Sn in r²SCAN is often half the real one."], "values": {"conductivity_W_per_m_K": 8.4, "conductivity_by_axis_W_per_m_K": {"a": 8.1, "b": 6.5, "c": 11}, "isotopically_pure_conductivity_W_per_m_K": 8.4, "conductivity_in_100_nm_grains_W_per_m_K": 5.3, "conductivity_by_axis_within_one_100_nm_grain_W_per_m_K": {"a": 5.4, "b": 3.9, "c": 6.5}, "frequency_below_which_heat_is_carried_in_100_nm_grains_cm-1": {"50%": 82, "90%": 221}, "percent_of_heat_by_the_lowest_three_branches_in_100_nm_grains": 53, "lattice_thermal_diffusivity_mm2_per_s": 3.7, "isochoric_heat_capacity_MJ_per_m3_K": 2.29, "heat_carriers": {"median_free_path_nm": 53, "median_speed_km_per_s": 3.0, "median_lifetime_ps": 15, "percent_of_heat_capacity_that_carries_half_the_heat": 0.94}, "frequency_below_which_heat_is_carried_cm-1": {"50%": 61, "90%": 186}, "percent_of_heat_by_frequency_cm-1": {"0 to 25": 13, "25 to 50": 26, "50 to 75": 23, "75 to 100": 15, "100 to 125": 3, "125 to 150": 3, "150 to 175": 5, "175 to 200": 4, "200 to 225": 2, "225 to 250": 1, "over 250": 5}, "percent_of_heat_by_branch": {"1": 22, "2": 28, "3": 18, "4": 6, "5": 4, "6": 0, "7 to 48": 21}, "modes_that_carry_the_most_heat": [{"branch": 2, "at": "q = (0, 0, 1/5)", "equivalent_wavevectors": 2, "frequency_cm-1": 21, "speed_km_per_s": 3.3, "lifetime_ps": 240, "percent_of_heat": 3.7}, {"branch": 2, "at": "q = (0, 1/5, 1/5)", "equivalent_wavevectors": 4, "frequency_cm-1": 32, "speed_km_per_s": 3.5, "lifetime_ps": 99, "percent_of_heat": 3.0}, {"branch": 2, "at": "q = (1/11, 1/5, 1/5)", "equivalent_wavevectors": 8, "frequency_cm-1": 37, "speed_km_per_s": 3.3, "lifetime_ps": 57, "percent_of_heat": 3.0}, {"branch": 2, "at": "q = (1/11, 0, 0)", "equivalent_wavevectors": 2, "frequency_cm-1": 25, "speed_km_per_s": 3.2, "lifetime_ps": 150, "percent_of_heat": 2.6}, {"branch": 1, "at": "q = (0, 1/5, 1/5)", "equivalent_wavevectors": 4, "frequency_cm-1": 24, "speed_km_per_s": 3.0, "lifetime_ps": 110, "percent_of_heat": 2.5}, {"branch": 3, "at": "q = (1/11, 1/5, 1/5)", "equivalent_wavevectors": 8, "frequency_cm-1": 69, "speed_km_per_s": 5.5, "lifetime_ps": 15, "percent_of_heat": 2.1}, {"branch": 3, "at": "q = (1/11, 0, 1/5)", "equivalent_wavevectors": 4, "frequency_cm-1": 61, "speed_km_per_s": 6.0, "lifetime_ps": 20, "percent_of_heat": 2.0}, {"branch": 3, "at": "q = (0, 1/5, 0)", "equivalent_wavevectors": 2, "frequency_cm-1": 41, "speed_km_per_s": 6.5, "lifetime_ps": 30, "percent_of_heat": 1.7}], "heat_capacity_weighted_anharmonic_linewidth_percent_of_frequency": 2.6, "cubic_forces_at_classical_thermal_displacements_percent_of_harmonic": 15, "four_phonon_percent_of_heat_carrying_phonons_scattering": 10, "tunnelling_percent_of_conductivity": 5}, "structure": {"cell": {"a": 4.019, "b": 10.726, "c": 10.5}, "sites": [["Sn", "4c", 0, 0.182, 0.25], ["In", "8f", 0, 0.1379, 0.5668], ["O", "4c", 0, 0.7451, 0.25], ["O", "8f", 0, 0.0503, 0.1158], ["O", "8f", 0, 0.2995, 0.0866]], "relaxed_in": "r²SCAN", "starting_structure": "a guess, made by putting other elements into a known structure and scaling its cell"}, "ground_state": {"method": "r²SCAN", "program": "dft", "energy_above_hull_meV_per_atom": 58, "magnetic_order": "none"}, "notes_on_the_results": {"notes": ["The conductivity would be 13% higher without four-phonon scattering, and unchanged in the relaxation-time approximation.", "Our own correction for the longest sound waves, which phono3py's mesh samples poorly, gives 13% of the conductivity.", "Tunnelling isn't calculated again for the mean values without four-phonon scattering, with one isotope of each element and in grains, but is held at 0.41 W/(m K).", "By the fitted force constants, the lowest optical mode at Γ is 88 cm⁻¹, moving the atoms mostly along a, with 54% of its kinetic energy on Sn, 34% on In and 13% on O; and the lowest mode of the waves that double the cell, at the zone-boundary point q = (1, 0, 0) ≡ (0, 1, 0), is 40 cm⁻¹, moving the atoms mostly along a, with 56% of its kinetic energy on In, 28% on Sn and 15% on O.", "A separate calculation of its harmonic spectrum, by frozen waves, found no imaginary mode at its own wavevectors."]}, "run_times": {"this_property": ["Drawing of randomly displaced supercells: 1 s on 4 vCPUs (Intel Xeon).", "r²SCAN single point, 86 runs: from 9 s (48 atoms, 12 k-points) to 56 s (80 atoms, 24 k-points) on 16 vCPUs (AMD EPYC), summing to 26 min.", "r²SCAN single point, 4 runs (48 atoms, 2×2×2 k-mesh): 20 s each on 4 vCPUs (AMD EPYC), summing to 80 s.", "r²SCAN DFPT permittivity and Born charges with their ground state (16 atoms, 80 k-points, further k-points of its own for the field's response): 47 s on 16 vCPUs (AMD EPYC).", "phono3py and FourPhonon, phonon Boltzmann transport with three-phonon scattering and randomly sampled four-phonon processes, after a fit of force constants to given forces (16 atoms, 550 three-phonon q-points): 5.7 min on 16 vCPUs (AMD EPYC).", "Together these used 8.6 vCPU-hours."]}}